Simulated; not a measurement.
{"series": "He in conducting borides, oxides and phosphides, between the sites", "what_changes": "the host", "about": "These values are gathered from the members' own records, and the series may have further members that aren't given here. A pair of members is compared in the methods that have both. The methods disagree on it if two put it in opposite orders, each by more than any stated margin, and it's otherwise too close to tell if one is within that margin. Signs are counted likewise. A percentage is null where the mean size is within the margin. Agreement between methods doesn't show that they're right.", "quantities": [{"quantity": "the static solution energy from the guest's element, in eV", "methods_and_checks": ["The guest's element is taken as He gas. Calculated in VASP, in an ideal crystal, at r²SCAN's structures, which began from learned potentials' searches. The other methods are single points. We found no sound measurement for this sort of guest and host, so these values are unchecked."], "members": [{"member": "RuO₂", "note": "Its own record lists a doubt.", "r²SCAN": 2.16, "r²SCAN+rVV10": 2.11, "PBEsol": 2.09, "RPBE": 2.32}, {"member": "IrO₂", "r²SCAN": 2.06, "r²SCAN+rVV10": 2.0, "PBEsol": 2.01, "RPBE": 2.25}], "agreement": {"margin": 0.03, "all methods": {"on_each_member's_sign": {"agree": 2, "disagree": 0}, "on_each_pair's_order": {"agree": 1, "disagree": 0}}, "r²SCAN+rVV10 against r²SCAN": {"on_each_member's_sign": {"agree": 2, "disagree": 0}, "on_each_pair's_order": {"agree": 1, "disagree": 0}, "mean_difference": -0.055, "mean_absolute_difference_as_percent_of_the_mean_size": 2.6, "mean_absolute_difference_in_changes_between_members_as_percent_of_their_mean_size": 10.0}, "PBEsol against r²SCAN": {"on_each_member's_sign": {"agree": 2, "disagree": 0}, "on_each_pair's_order": {"agree": 1, "disagree": 0}, "mean_difference": -0.06, "mean_absolute_difference_as_percent_of_the_mean_size": 2.8, "mean_absolute_difference_in_changes_between_members_as_percent_of_their_mean_size": 20.0}, "RPBE against r²SCAN": {"on_each_member's_sign": {"agree": 2, "disagree": 0}, "on_each_pair's_order": {"agree": 1, "disagree": 0}, "mean_difference": 0.175, "mean_absolute_difference_as_percent_of_the_mean_size": 8.3, "mean_absolute_difference_in_changes_between_members_as_percent_of_their_mean_size": 30.0}}}, {"quantity": "the static migration barrier in the easiest direction, in eV", "methods_and_checks": ["Calculated in VASP, in an ideal crystal, at r²SCAN's structures, which began from learned potentials' searches. The other methods are single points. We found no sound measurement for this sort of guest and host, so these values are unchecked."], "members": [{"member": "RuO₂", "note": "Its own record lists a doubt.", "r²SCAN": 0.08, "r²SCAN+rVV10": 0.09, "PBEsol": 0.07, "RPBE": 0.05}, {"member": "IrO₂", "note": "Its own record lists a doubt.", "r²SCAN": 0.07, "r²SCAN+rVV10": 0.08, "PBEsol": 0.06, "RPBE": 0.05}], "agreement": {"margin": 0.03, "all methods": {"on_each_member's_sign": {"agree": 2, "disagree": 0}, "on_each_pair's_order": {"agree": 0, "disagree": 0, "too_close_to_tell": 1}}, "r²SCAN+rVV10 against r²SCAN": {"on_each_member's_sign": {"agree": 2, "disagree": 0}, "on_each_pair's_order": {"agree": 0, "disagree": 0, "too_close_to_tell": 1}, "mean_difference": 0.01, "mean_absolute_difference_as_percent_of_the_mean_size": 13.3, "mean_absolute_difference_in_changes_between_members_as_percent_of_their_mean_size": null}, "PBEsol against r²SCAN": {"on_each_member's_sign": {"agree": 2, "disagree": 0}, "on_each_pair's_order": {"agree": 0, "disagree": 0, "too_close_to_tell": 1}, "mean_difference": -0.01, "mean_absolute_difference_as_percent_of_the_mean_size": 13.3, "mean_absolute_difference_in_changes_between_members_as_percent_of_their_mean_size": null}, "RPBE against r²SCAN": {"on_each_member's_sign": {"agree": 2, "disagree": 0}, "on_each_pair's_order": {"agree": 0, "disagree": 0, "too_close_to_tell": 1}, "mean_difference": -0.025, "mean_absolute_difference_as_percent_of_the_mean_size": 33.3, "mean_absolute_difference_in_changes_between_members_as_percent_of_their_mean_size": null}}}, {"quantity": "log₁₀ of a lone interstitial's diffusivity in m²/s, in the fastest direction at 400 °C, by transition-state theory with the guest's own vibrations", "methods_and_checks": ["Calculated in VASP, in an ideal crystal, at r²SCAN's structures, which began from learned potentials' searches. The other methods are single points. We found no sound measurement for this sort of guest and host, so these values are unchecked."], "members": [{"member": "RuO₂", "note": "Its own record lists a doubt.", "r²SCAN": -7.5, "r²SCAN+rVV10": -7.5, "PBEsol": -7.4, "RPBE": -7.2}, {"member": "IrO₂", "note": "Its own record lists a doubt.", "r²SCAN": -7.4, "r²SCAN+rVV10": -7.5, "PBEsol": -7.3, "RPBE": -7.2}], "agreement": {"margin": 0.3, "all methods": {"on_each_member's_sign": {"agree": 2, "disagree": 0}, "on_each_pair's_order": {"agree": 0, "disagree": 0, "too_close_to_tell": 1}}, "r²SCAN+rVV10 against r²SCAN": {"on_each_member's_sign": {"agree": 2, "disagree": 0}, "on_each_pair's_order": {"agree": 0, "disagree": 0, "too_close_to_tell": 1}, "mean_difference": -0.05, "mean_absolute_difference_as_percent_of_the_mean_size": 0.7, "mean_absolute_difference_in_changes_between_members_as_percent_of_their_mean_size": null}, "PBEsol against r²SCAN": {"on_each_member's_sign": {"agree": 2, "disagree": 0}, "on_each_pair's_order": {"agree": 0, "disagree": 0, "too_close_to_tell": 1}, "mean_difference": 0.1, "mean_absolute_difference_as_percent_of_the_mean_size": 1.3, "mean_absolute_difference_in_changes_between_members_as_percent_of_their_mean_size": null}, "RPBE against r²SCAN": {"on_each_member's_sign": {"agree": 2, "disagree": 0}, "on_each_pair's_order": {"agree": 0, "disagree": 0, "too_close_to_tell": 1}, "mean_difference": 0.25, "mean_absolute_difference_as_percent_of_the_mean_size": 3.4, "mean_absolute_difference_in_changes_between_members_as_percent_of_their_mean_size": null}}}]}